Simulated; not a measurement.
{"material": "C2/m Ga₂O₃(100) on F-43m TiPtGe(100)", "family": "junctions of semiconductors and insulators", "design": {"substrate": "TiPtGe", "film": "Ga2O3", "fit": 1}, "method": "One abrupt interface between two stoichiometric slabs in vacuum, at 0 K, with the film strained to the substrate. Indices are on the axes of each space group's standard setting. Each crystal was relaxed beforehand in r²SCAN+rVV10 in VASP. The learned potential PET-MAD ranked its faces and endings, and with D3 chose the arrangement, and but for magnetic metals and some other magnets set the film's thinning and inner displacements and each slab's far face, which DFT holds as they are. r²SCAN+rVV10 in our DFT code (PAW, 480 eV, dipole correction) relaxed up to 6 Å on each side of the interface, and the same atoms of each slab alone, for up to three pairs of endings. The values are those of the pair with the highest work of separation less the cost of its two cuts, which is the potential's less what the bare slabs gain in DFT. Band edges are those of the unstrained bulk crystals in HSE06, plus any spin–orbit shift from r²SCAN in VASP, lined up by the atoms' potentials in each slab's middle, and followed to the interface along any field there.", "check_against_measurements": {"summary": "The valence offsets were compared with published measurements on 103 pairs, whatever face was measured, and the conduction offsets on 40, many of them derived from measured gaps. They were 0.91 and 0.93 eV off (root mean square). Half of the valence offsets were within 0.38 eV, but 19 missed by over 1 eV, and the worst by 3.9 eV. Sorted afterwards, those with a face that is said to be made neutral by a partly filled plane, or with a warning of a field, did no better than predicting no change, and those with a gap of over 6 eV were about 1.2 eV off. The work and the dipole are unchecked. About a fifth of the library was added after this comparison: most of its magnets, ordered alloys and semimetals, every crystal of over 24 atoms, and those with Pr, Nd or a noble gas.", "properties": {"valence offset": {"bar": "missed, with a mean error in a change of 0.92 eV, against a bar of 0.35 and 1.76 for predicting no change", "least_change_taken_as_resolved": "0.95 eV"}, "conduction offset": {"bar": "missed, with a mean error in a change of 0.70 eV, against a bar of 0.35 and 1.42 for predicting no change", "least_change_taken_as_resolved": "0.95 eV"}}}, "known_limit": "Our DFT code often warns that a k-mesh, which is shifted off Γ, lacks the crystal's symmetry. For 107 bulk crystals with that warning, the HSE06 gaps were within 0.1 eV of VASP's. Its effect on the slabs is untested.", "warnings": ["Nothing tests how far the two crystals would react in time, or whether this interface could be grown. Other faces, endings or oxygen contents can give very different values."], "caution": "Some of these results are doubtful; see the notes after them.", "substrate": {"formula": "TiPtGe", "space_group": "F-43m", "lattice_lengths_A": [5.937, 5.937, 5.937], "face": "(100)", "cells_in_the_ending": 2, "outer_planes_before_relaxing": "Pt, Ti₂Ge₂ at 1.5 Å, Pt₂ at 3.0 Å", "on_the_relaxed_bare_face": "each element's outermost atom lies at a depth of 0.0 Å for Pt, 1.0 Å for Ge and 1.1 Å for Ti", "hse06_gap_eV": 1.5, "r2scan_rvv10_gap_without_spin_orbit_coupling_eV": 1.1, "spin_orbit_coupling_included": true, "bare_ionisation_energy_eV": 4.89, "bare_electron_affinity_eV": 3.38}, "film": {"formula": "Ga2O3", "space_group": "C2/m", "lattice_lengths_A": [12.235, 3.04, 5.807], "face": "(100)", "cells_in_the_ending": 1, "outer_planes_before_relaxing": "GaO₂, Ga at 1.0 Å, O₂ at 2.1 Å", "on_the_relaxed_bare_face": "each element's outermost atom lies at a depth of 0.0 Å for O and 0.3 Å for Ga", "note": "The lattice lengths are the unstrained crystal's, and the bare levels the strained film's.", "hse06_gap_eV": 4.17, "r2scan_rvv10_gap_without_spin_orbit_coupling_eV": 2.97, "spin_orbit_coupling_included": true, "bare_ionisation_energy_eV": 8.18, "bare_electron_affinity_eV": 4.01}, "fit": "2 cells of Ga₂O₃(100) on 2 of TiPtGe(100), with [010] along [001], in 35.2 Å² and 128 atoms; the film is strained by +2.2% and −2.3% in the plane and +0.1% along its normal", "values": {"valence_offset_eV": -3.41, "conduction_offset_eV": -0.75, "work_of_separation_J_per_m2": 0.89, "shortest_distance_across_A": 2.27, "interface_dipole_eV": -0.12, "alignment": "staggered (type II), with the lower conduction edge in Ga₂O₃ and the higher valence edge in TiPtGe"}, "standard_errors": {}, "definitions": {"valence_offset_eV": "The film's valence edge less the substrate's.", "conduction_offset_eV": "The film's conduction edge less the substrate's.", "work_of_separation_J_per_m2": "The energy to part the interface into two relaxed slabs, with the film still strained.", "shortest_distance_across_A": "The shortest distance between an atom of the substrate and one of the film.", "interface_dipole_eV": "How far joining raises the film's levels against the substrate's, from where a common vacuum level puts them."}, "search": ["the learned potential PET-MAD, with D3's dispersion, relaxed 32 placings, and has a work of separation of 1.13 J/m² for this one", "TiPtGe(100) is made neutral by a partly filled outer plane, and ends, before relaxing and in 2 cells of its face, in Pt, Ti₂Ge₂ at 1.5 Å, Pt₂ at 3.0 Å", "Ga₂O₃ ends, before relaxing and in one cell of its face, in GaO₂, Ga at 1.0 Å, O₂ at 2.1 Å"], "other_endings": [], "bonding": "shortest distance across 2.27 Å (O–Ti, the film's atom first); contacts within 1.17 times their covalent radii and 0.7 Å of both atoms' shortest: O–Ti 5.7 per nm² at 2.27–2.29 Å, Ga–Pt 5.7 per nm² at 2.80–2.81 Å", "structure": {"cell_A": [[4.198, 4.198, 0.0], [-4.198, 4.198, 0.0], [0.0, 0.0, 60.48]], "symbols": "Pt Ti Ge Ti Ge Pt Pt Ti Ge Ti Ge Pt Pt Ti Ge Ti Ge Pt Pt Ti Ge Ti Ge Pt Pt Ti Ge Ti Ge Pt Pt Ti Ge Ti Ge Pt Pt Ti Ge Ti Ge Pt Pt Ti Ge Ti Ge Pt O O Ga Ga O O Ga Ga O O O O Ga Ga O O Ga Ga O O O O Ga Ga O O Ga Ga O O O O Ga Ga O O Ga Ga O O O O Ga Ga O O Ga Ga O O O O Ga Ga O O Ga Ga O O O O Ga Ga O O Ga Ga O O O O Ga Ga O O Ga Ga O O", "substrate_atoms": 48, "positions_from_the_learned_potential_A": [[-0.01, 6.29, 7.09], [1.9, 2.1, 8.18], [-0.0, 4.06, 8.09], [-1.91, 2.1, 8.18], [-0.0, 0.12, 8.09], [-2.1, 4.2, 9.65], [2.1, 4.19, 9.65], [-0.0, 0.01, 11.1], [2.1, 6.29, 11.12], [0.0, 4.19, 11.1], [-2.1, 6.29, 11.12], [0.0, 6.3, 12.59], [0.0, 2.1, 12.59], [-2.1, 6.3, 14.07], [0.0, 4.2, 14.07], [-2.1, 2.1, 14.07], [0.0, 0.0, 14.07], [-2.1, 4.2, 15.55], [2.1, 4.2, 15.55], [-4.2, 4.2, 17.04], [-2.1, 2.1, 17.04], [0.0, 4.2, 17.04], [-2.1, 6.3, 17.04], [-0.0, 6.3, 18.52], [-0.0, 2.1, 18.52], [2.1, 2.1, 20.01], [0.0, 4.2, 20.01], [-2.1, 2.1, 20.01], [0.0, 0.0, 20.01], [-2.1, 4.2, 21.49], [2.1, 4.2, 21.49], [-4.2, 4.2, 22.98], [-2.1, 2.1, 22.98], [0.0, 4.2, 22.98], [-2.1, 6.3, 22.98], [0.0, 6.3, 24.46], [0.0, 2.1, 24.46], [-2.1, 6.3, 25.93], [0.0, 4.2, 25.94], [-2.1, 2.1, 25.93], [0.0, 8.39, 25.94], [-2.1, 4.2, 27.41], [2.1, 4.2, 27.41], [-0.0, 8.17, 29.02], [1.97, 6.3, 28.81], [0.0, 4.43, 29.02], [-1.97, 6.3, 28.82], [-0.0, 2.1, 29.91], [0.18, 6.1, 53.39], [1.99, 4.29, 53.37], [2.13, 6.25, 53.11], [-1.01, 7.29, 52.55], [0.05, 8.34, 51.45], [2.11, 6.27, 51.22], [1.09, 5.2, 50.17], [2.07, 2.11, 49.51], [2.25, 4.03, 49.36], [-0.07, 6.36, 49.29], [0.1, 8.27, 47.48], [-0.08, 4.28, 47.39], [0.09, 6.21, 47.31], [3.16, 5.22, 46.53], [2.15, 4.14, 45.45], [-0.02, 6.31, 45.38], [1.07, 7.32, 44.31], [2.04, 4.23, 43.53], [2.21, 6.16, 43.44], [-0.07, 0.08, 43.35], [2.2, 4.08, 41.53], [-0.08, 6.39, 41.44], [-4.11, 4.12, 41.36], [1.06, 5.22, 40.58], [2.14, 6.24, 39.51], [4.18, 4.21, 39.43], [-1.04, 7.33, 38.36], [-0.06, 4.24, 37.58], [0.11, 6.17, 37.49], [2.02, 4.28, 37.4], [2.21, 6.17, 35.57], [1.97, 2.23, 35.5], [2.15, 4.14, 35.4], [1.05, 7.34, 34.74], [0.03, 6.27, 33.66], [2.09, 4.21, 33.37], [-1.05, 1.09, 32.33], [-0.0, 6.3, 31.77], [0.08, 8.23, 31.28], [-2.3, 2.32, 31.69], [-1.92, 4.0, 53.39], [-0.11, 2.2, 53.37], [0.03, 4.15, 53.11], [-3.11, 5.19, 52.55], [-2.05, 6.24, 51.45], [0.01, 4.18, 51.22], [-1.01, 3.1, 50.17], [4.17, 4.21, 49.51], [0.15, 1.93, 49.36], [-2.17, 4.26, 49.29], [-1.99, 6.17, 47.48], [-2.18, 2.18, 47.39], [-2.01, 4.11, 47.31], [1.07, 3.12, 46.53], [0.05, 2.04, 45.45], [-2.11, 4.21, 45.38], [-1.03, 5.23, 44.31], [-0.06, 2.13, 43.53], [0.11, 4.06, 43.44], [2.03, 2.18, 43.35], [0.1, 1.98, 41.53], [-2.18, 4.29, 41.44], [-2.01, 6.22, 41.36], [-1.04, 3.12, 40.58], [0.04, 4.14, 39.51], [2.08, 2.11, 39.43], [-3.14, 5.23, 38.36], [2.04, 6.34, 37.58], [-1.99, 4.07, 37.49], [-0.07, 2.18, 37.4], [0.11, 4.09, 35.56], [4.07, 4.32, 35.48], [0.05, 2.04, 35.42], [-1.06, 5.27, 34.74], [-2.08, 4.17, 33.67], [-0.01, 2.11, 33.44], [1.04, 3.12, 32.33], [-2.1, 4.2, 31.81], [-1.9, 6.08, 31.73], [-0.08, 4.38, 31.26]], "relaxed_positions_A": [[-0.01, 6.29, 7.09], [1.9, 2.1, 8.18], [-0.0, 4.06, 8.09], [-1.91, 2.1, 8.18], [-0.0, 0.12, 8.09], [-2.1, 4.2, 9.65], [2.1, 4.19, 9.65], [-0.0, 0.01, 11.1], [2.1, 6.29, 11.12], [0.0, 4.19, 11.1], [-2.1, 6.29, 11.12], [0.0, 6.3, 12.59], [0.0, 2.1, 12.59], [-2.1, 6.3, 14.07], [0.0, 4.2, 14.07], [-2.1, 2.1, 14.07], [0.0, 0.0, 14.07], [-2.1, 4.2, 15.55], [2.1, 4.2, 15.55], [-4.2, 4.2, 17.04], [-2.1, 2.1, 17.04], [0.0, 4.2, 17.04], [-2.1, 6.3, 17.04], [0.0, 6.3, 18.52], [0.0, 2.1, 18.52], [2.1, 2.1, 20.01], [0.0, 4.2, 20.01], [-2.1, 2.1, 20.01], [0.0, 0.0, 20.01], [-2.1, 4.2, 21.49], [2.1, 4.2, 21.49], [-4.2, 4.2, 22.98], [-2.1, 2.1, 22.98], [0.0, 4.2, 22.98], [-2.1, 6.3, 22.98], [0.0, 6.3, 24.46], [0.0, 2.1, 24.46], [-2.1, 6.3, 25.93], [-0.0, 4.2, 25.95], [-2.1, 2.1, 25.93], [0.0, 8.39, 25.95], [-2.1, 4.2, 27.41], [2.1, 4.2, 27.39], [-0.0, 8.17, 29.02], [1.97, 6.29, 28.82], [0.0, 4.43, 29.02], [-1.97, 6.31, 28.83], [0.0, 2.1, 29.93], [0.19, 6.1, 53.4], [2.0, 4.29, 53.38], [2.14, 6.25, 53.12], [-1.0, 7.29, 52.56], [0.05, 8.33, 51.46], [2.11, 6.27, 51.22], [1.09, 5.19, 50.18], [2.08, 2.11, 49.51], [2.26, 4.03, 49.37], [-0.07, 6.36, 49.3], [0.11, 8.27, 47.49], [-0.08, 4.28, 47.4], [0.09, 6.21, 47.32], [3.17, 5.21, 46.53], [2.15, 4.13, 45.46], [-0.01, 6.3, 45.39], [1.07, 7.32, 44.32], [2.05, 4.23, 43.53], [2.22, 6.16, 43.45], [-0.07, 0.07, 43.36], [2.2, 4.07, 41.54], [-0.08, 6.38, 41.45], [-4.11, 4.11, 41.37], [1.07, 5.22, 40.59], [2.15, 6.24, 39.51], [4.18, 4.21, 39.44], [-1.03, 7.32, 38.37], [-0.06, 4.23, 37.59], [0.11, 6.16, 37.5], [2.03, 4.27, 37.41], [2.21, 6.17, 35.6], [1.97, 2.23, 35.54], [2.15, 4.14, 35.38], [1.05, 7.34, 34.74], [0.02, 6.27, 33.69], [2.08, 4.21, 33.39], [-1.05, 1.09, 32.33], [-0.0, 6.3, 31.8], [0.08, 8.22, 31.31], [-2.31, 2.32, 31.73], [-1.91, 4.0, 53.4], [-0.1, 2.19, 53.38], [0.04, 4.15, 53.12], [-3.1, 5.19, 52.56], [-2.05, 6.23, 51.46], [0.02, 4.17, 51.22], [-1.01, 3.09, 50.18], [4.18, 4.21, 49.51], [0.16, 1.93, 49.37], [-2.17, 4.26, 49.3], [-1.99, 6.17, 47.49], [-2.18, 2.18, 47.4], [-2.01, 4.11, 47.32], [1.07, 3.12, 46.53], [0.05, 2.04, 45.46], [-2.11, 4.2, 45.39], [-1.03, 5.22, 44.32], [-0.05, 2.13, 43.53], [0.12, 4.06, 43.45], [2.03, 2.17, 43.36], [0.1, 1.97, 41.54], [-2.18, 4.28, 41.45], [-2.01, 6.21, 41.37], [-1.03, 3.12, 40.59], [0.05, 4.14, 39.51], [2.08, 2.11, 39.44], [-3.13, 5.22, 38.37], [2.04, 6.33, 37.59], [-1.99, 4.06, 37.5], [-0.07, 2.17, 37.41], [0.11, 4.09, 35.59], [4.07, 4.31, 35.51], [0.06, 2.04, 35.41], [-1.07, 5.27, 34.75], [-2.08, 4.18, 33.69], [-0.02, 2.11, 33.46], [1.03, 3.12, 32.32], [-2.1, 4.2, 31.81], [-1.89, 6.08, 31.76], [-0.09, 4.38, 31.29]], "largest_force_eV_per_A": 0.024}, "notes_on_the_results": {"warnings": ["Alone, the slab of TiPtGe has states deep in its gap, as a face that isn't fully reconstructed does. Its bare levels, the dipole and the work may therefore be far from a real surface's, and so may the line-up where the crystals hardly bond.", "The joined cell has next to no gap in r²SCAN, so the offsets depend on how the states there are filled."]}, "run_times": ["structure search with the learned potential PET-MAD and D3 (128 atoms): 390 s on 16 vCPUs (AMD EPYC).", "r²SCAN+rVV10 potentials and edges of a bulk crystal in our DFT code, 2 runs (3 to 10 atoms): 5 to 6 s each on 16 vCPUs (AMD EPYC).", "HSE06 band edges of a bulk crystal in our DFT code, 2 runs (3 to 10 atoms): 8 to 10 s each on 16 vCPUs (AMD EPYC).", "r²SCAN+rVV10 relaxation of a slab in our DFT code, 3 runs (48 to 128 atoms): 60 to 693 s each on 16 vCPUs (AMD EPYC, Intel Xeon).", "r²SCAN+rVV10 single point of a slab in our DFT code, 3 runs (48 to 128 atoms): 54 to 237 s each on 16 vCPUs (AMD EPYC, Intel Xeon)."]}